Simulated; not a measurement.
{"material": "P6₃/mmc CuScO₂(11-22) on I-42d ZnCN₂(110)", "family": "junctions of semiconductors and insulators", "design": {"substrate": "ZnCN2", "film": "CuScO2", "fit": 1}, "method": "One abrupt interface between two stoichiometric slabs in vacuum, at 0 K, with the film strained to the substrate. Each crystal was relaxed beforehand in r²SCAN+rVV10 in VASP. The learned potential PET-MAD ranked its faces and endings, and with D3 chose the arrangement, and but for a ferromagnet set the film's thinning and inner displacements and each slab's far face, which DFT holds as they are. r²SCAN+rVV10 in our DFT code (PAW, 480 eV, dipole correction) relaxed up to 6 Å on each side of the interface, and the same atoms of each slab alone, for up to three pairs of endings. The values are those of the pair with the highest work of separation less what its two cuts cost in the potential. Band edges are those of the unstrained bulk crystals in HSE06, plus any spin–orbit shift from r²SCAN in VASP, lined up by the atoms' potentials in each slab's middle, and followed to the interface along any field there.", "check_against_measurements": {"summary": "The valence offsets were compared with published measurements on 103 pairs, whatever face was measured, and the conduction offsets on 40, many of them derived from measured gaps. They were 0.91 and 0.93 eV off (root mean square). Half of the valence offsets were within 0.38 eV, but 19 missed by over 1 eV, and the worst by 3.9 eV. Sorted afterwards, those with a face that is said to be made neutral by a partly filled plane, or with a warning of a field, did no better than predicting no change, and those with a gap of over 6 eV were about 1.2 eV off. The work and the dipole are unchecked. About a fifth of the library was added after this comparison: most of its magnets, ordered alloys and semimetals, every crystal of over 24 atoms, and those with Pr, Nd or a noble gas.", "properties": {"valence offset": {"bar": "missed, with a mean error in a change of 0.92 eV, against a bar of 0.35 and 1.76 for predicting no change", "least_change_taken_as_resolved": "0.95 eV"}, "conduction offset": {"bar": "missed, with a mean error in a change of 0.70 eV, against a bar of 0.35 and 1.42 for predicting no change", "least_change_taken_as_resolved": "0.95 eV"}}}, "warnings": ["Nothing tests whether the two crystals would react, or whether this interface could be grown. Other faces, endings or oxygen contents can give very different values."], "caution": "Some of these results are doubtful; see the notes after them.", "substrate": {"formula": "ZnCN2", "space_group": "I-42d", "lattice_lengths_A": [8.693, 8.693, 5.449], "face": "(110)", "cells_in_the_ending": 1, "outer_planes_before_relaxing": "N, ZnC at 0.5 Å, N₂ at 0.8 Å, ZnC at 1.1 Å", "hse06_gap_eV": 4.92, "spin_orbit_coupling_included": true, "bare_ionisation_energy_eV": 7.4, "bare_electron_affinity_eV": 2.48}, "film": {"formula": "CuScO2", "space_group": "P6_3/mmc", "lattice_lengths_A": [3.212, 3.212, 11.378], "face": "(11-22)", "cells_in_the_ending": 1, "outer_planes_before_relaxing": "Cu, Sc₂O₂ at 0.6 Å, O₂ at 1.0 Å, Cu₂ at 1.5 Å", "hse06_gap_eV": 3.65, "spin_orbit_coupling_included": true, "bare_ionisation_energy_eV": 5.23, "bare_electron_affinity_eV": 1.58}, "fit": "1 cell of CuScO₂(11-22) on 2 of ZnCN₂(110), with [1-100] along [001], in 67.0 Å² and 192 atoms; the film is strained by +4.0% and −2.1% in the plane and −1.3% along its normal", "values": {"valence_offset_eV": 1.19, "conduction_offset_eV": -0.07, "work_of_separation_J_per_m2": 1.36, "shortest_distance_across_A": 1.89, "interface_dipole_eV": -0.98, "alignment": "between types I and II, as the two conduction edges are nearly level"}, "standard_errors": {}, "definitions": {"valence_offset_eV": "The film's valence edge less the substrate's.", "conduction_offset_eV": "The film's conduction edge less the substrate's.", "work_of_separation_J_per_m2": "The energy to part the interface into two relaxed slabs, with the film still strained.", "shortest_distance_across_A": "The shortest distance between an atom of the substrate and one of the film.", "interface_dipole_eV": "How far joining raises the film's levels against the substrate's, from where a common vacuum level puts them."}, "search": ["the learned potential PET-MAD, with D3's dispersion, relaxed 96 placings of 3 pairs of endings, and has a work of separation of 1.37 J/m² for this one", "ZnCN₂ ends, before relaxing and in one cell of its face, in N, ZnC at 0.5 Å, N₂ at 0.8 Å, ZnC at 1.1 Å", "CuScO₂ ends, before relaxing and in one cell of its face, in Cu, Sc₂O₂ at 0.6 Å, O₂ at 1.0 Å, Cu₂ at 1.5 Å"], "other_endings": ["in the same DFT with CuScO₂ ending in ScO, O at 0.6 Å, Cu₂ at 1.0 Å, Sc₂O₂ at 1.7 Å, which ranks 0.11 J/m² behind: valence offset +1.15 eV, conduction offset −0.11 eV, dipole −0.70 eV and work of separation 1.26 J/m²", "in the same DFT with CuScO₂ ending in O, Cu at 0.5 Å, Sc₂O at 1.2 Å, O₂ at 1.5 Å, which ranks 0.25 J/m² behind: valence offset +1.54 eV, conduction offset +0.27 eV, dipole −0.12 eV and work of separation 1.03 J/m²"], "bonding": "shortest distance across 1.89 Å (O–Zn, the film's atom first); contacts within 1.17 times their covalent radii and 0.7 Å of both atoms' shortest: O–Zn 3.0 per nm² at 1.89–1.98 Å, Cu–N 1.5 per nm² at 1.96 Å, Sc–N 3.0 per nm² at 2.25–2.33 Å, Sc–C 1.5 per nm² at 2.82 Å", "structure": {"cell_A": [[5.449, 0.0, 0.0], [0.0, 12.293, 0.0], [0.0, 0.0, 50.4]], "symbols": "N C Zn N N Zn C N N C Zn N N Zn C N N C Zn N N Zn C N N C Zn N N Zn C N N C Zn N N Zn C N N C Zn N N Zn C N N C Zn N N Zn C N N C Zn N N Zn C N N C Zn N N Zn C N N C Zn N N Zn C N N C Zn N N Zn C N N C Zn N N Zn C N Cu O O Sc Sc O O Cu Cu O O Sc Sc O O Cu Cu O O Sc Sc O O Cu Cu O O Sc Sc O O Cu Cu O O Sc Sc O O Cu Cu O O Sc Sc O O Cu Cu O O Sc Sc O O Cu Cu O O Sc Sc O O Cu Cu O O Sc Sc O O Cu Cu O O Sc Sc O O Cu Cu O O Sc Sc O O Cu Cu O O Sc Sc O O Cu", "substrate_atoms": 96, "positions_from_the_learned_potential_A": [[3.7, 1.43, 7.5], [4.8, 1.83, 7.73], [0.6, 4.11, 8.32], [0.51, 2.26, 7.94], [4.52, 5.27, 8.26], [2.04, 1.15, 8.38], [3.39, 4.94, 8.61], [2.29, 4.68, 9.05], [2.24, 1.42, 10.43], [3.36, 1.14, 10.83], [2.04, 4.97, 11.03], [4.48, 0.79, 11.18], [0.43, 3.85, 11.28], [0.66, 1.84, 11.52], [4.77, 4.22, 11.64], [3.67, 4.55, 12.04], [0.93, 1.61, 13.51], [2.04, 1.95, 13.89], [3.41, 4.33, 14.03], [3.16, 2.33, 14.23], [1.8, 5.41, 14.38], [4.77, 1.26, 14.59], [0.68, 5.02, 14.72], [5.02, 4.69, 15.1], [5.02, 1.46, 16.58], [0.68, 1.13, 16.97], [4.77, 4.89, 17.1], [1.8, 0.74, 17.3], [3.16, 3.81, 17.46], [3.41, 1.82, 17.66], [2.04, 4.2, 17.79], [0.93, 4.53, 18.18], [3.68, 1.58, 19.63], [4.79, 1.9, 20.02], [0.65, 4.28, 20.13], [0.45, 2.28, 20.37], [4.53, 5.39, 20.54], [2.07, 1.21, 20.68], [3.41, 4.98, 20.8], [2.29, 4.61, 21.13], [2.39, 1.39, 22.66], [3.5, 1.13, 23.09], [1.92, 4.85, 23.08], [4.61, 0.8, 23.49], [0.28, 3.81, 23.43], [0.82, 1.92, 23.77], [4.58, 4.02, 23.76], [3.41, 4.12, 24.13], [0.98, 7.58, 7.5], [2.07, 7.97, 7.73], [3.33, 10.26, 8.32], [3.23, 8.4, 7.94], [1.79, 11.42, 8.26], [4.77, 7.3, 8.38], [0.67, 11.08, 8.61], [5.01, 10.82, 9.05], [4.97, 7.56, 10.43], [0.64, 7.28, 10.83], [4.77, 11.12, 11.03], [1.76, 6.94, 11.18], [3.15, 9.99, 11.28], [3.39, 7.99, 11.52], [2.05, 10.37, 11.64], [0.94, 10.69, 12.04], [3.65, 7.76, 13.51], [4.77, 8.1, 13.89], [0.68, 10.48, 14.03], [0.43, 8.48, 14.23], [4.52, 11.55, 14.38], [2.04, 7.4, 14.59], [3.41, 11.17, 14.72], [2.29, 10.83, 15.1], [2.29, 7.61, 16.58], [3.41, 7.27, 16.97], [2.04, 11.04, 17.1], [4.52, 6.89, 17.3], [0.43, 9.96, 17.46], [0.68, 7.96, 17.66], [4.77, 10.35, 17.79], [3.65, 10.68, 18.18], [0.86, 7.8, 19.7], [1.98, 8.1, 20.08], [3.43, 10.44, 20.16], [3.11, 8.46, 20.39], [1.81, 11.52, 20.48], [4.7, 7.38, 20.77], [0.71, 11.15, 20.84], [5.05, 10.82, 21.25], [4.81, 7.55, 22.88], [0.5, 7.18, 23.11], [4.84, 11.09, 23.22], [1.66, 6.8, 23.23], [3.16, 10.06, 23.42], [3.17, 7.93, 23.88], [2.11, 10.42, 23.88], [1.0, 10.68, 24.41], [1.98, 0.16, 42.23], [1.63, 4.32, 42.9], [2.3, 10.7, 42.83], [3.33, 3.63, 42.48], [0.63, 9.7, 42.43], [4.97, 2.44, 42.17], [4.39, 8.65, 42.21], [5.05, 0.71, 41.77], [4.31, 6.91, 41.68], [4.27, 5.08, 41.43], [5.14, 11.18, 41.43], [0.65, 3.96, 41.26], [3.35, 10.06, 41.17], [2.48, 3.03, 40.69], [1.5, 9.16, 40.72], [2.51, 1.26, 40.2], [1.5, 7.35, 40.27], [1.53, 5.55, 39.92], [2.44, 11.73, 39.89], [3.37, 4.6, 39.56], [0.61, 10.73, 39.52], [5.16, 3.55, 39.22], [4.25, 9.71, 39.23], [5.14, 1.77, 38.76], [4.26, 7.9, 38.8], [4.26, 6.1, 38.36], [5.17, 12.23, 38.38], [0.63, 5.05, 38.1], [3.35, 11.21, 38.06], [2.45, 4.07, 37.76], [1.53, 10.22, 37.76], [2.45, 2.26, 37.29], [1.53, 8.4, 37.29], [1.53, 6.59, 36.83], [2.45, 0.44, 36.83], [3.35, 5.56, 36.53], [0.63, 11.7, 36.53], [5.17, 4.53, 36.23], [4.26, 10.67, 36.23], [5.17, 2.71, 35.76], [4.26, 8.86, 35.76], [4.26, 7.04, 35.31], [5.17, 0.9, 35.31], [0.63, 6.01, 35.01], [3.35, 12.16, 35.01], [2.45, 4.98, 34.7], [1.53, 11.13, 34.7], [2.45, 3.17, 34.24], [1.53, 9.31, 34.24], [1.53, 7.5, 33.78], [2.45, 1.35, 33.78], [3.35, 6.46, 33.48], [0.63, 0.32, 33.48], [5.17, 5.43, 33.18], [4.26, 11.58, 33.18], [5.17, 3.62, 32.71], [4.26, 9.77, 32.71], [4.26, 7.95, 32.26], [5.17, 1.8, 32.26], [0.63, 6.92, 31.95], [3.35, 0.77, 31.95], [2.45, 5.89, 31.65], [1.53, 12.03, 31.65], [2.45, 4.07, 31.18], [1.53, 10.22, 31.19], [1.54, 8.42, 30.77], [2.44, 2.27, 30.77], [3.36, 7.43, 30.42], [0.62, 1.27, 30.43], [5.18, 6.41, 30.11], [4.24, 0.26, 30.1], [5.16, 4.6, 29.71], [4.27, 10.74, 29.72], [4.28, 8.94, 29.3], [5.15, 2.79, 29.31], [0.64, 7.93, 28.94], [3.34, 1.8, 28.95], [2.46, 6.97, 28.59], [1.53, 0.83, 28.59], [2.43, 5.17, 28.23], [1.54, 11.34, 28.15], [1.56, 9.52, 27.83], [2.41, 3.38, 27.78], [3.39, 8.54, 27.33], [0.58, 2.4, 27.39], [5.21, 7.51, 27.03], [4.21, 1.38, 27.04], [5.15, 5.68, 26.86], [4.3, 11.84, 26.77], [4.4, 10.07, 26.45], [5.05, 3.9, 26.53], [0.69, 9.1, 26.07], [3.33, 2.97, 26.04], [2.42, 8.17, 25.61], [1.58, 1.8, 25.63], [1.36, 12.23, 25.51]], "relaxed_positions_A": [[3.7, 1.43, 7.5], [4.8, 1.83, 7.73], [0.6, 4.11, 8.32], [0.51, 2.26, 7.94], [4.52, 5.27, 8.26], [2.04, 1.15, 8.38], [3.39, 4.94, 8.61], [2.29, 4.68, 9.05], [2.24, 1.42, 10.43], [3.36, 1.14, 10.83], [2.04, 4.97, 11.03], [4.48, 0.79, 11.18], [0.43, 3.85, 11.28], [0.66, 1.84, 11.52], [4.77, 4.22, 11.64], [3.67, 4.55, 12.04], [0.93, 1.61, 13.51], [2.04, 1.95, 13.89], [3.41, 4.33, 14.03], [3.16, 2.33, 14.23], [1.8, 5.41, 14.38], [4.77, 1.26, 14.59], [0.68, 5.02, 14.72], [5.02, 4.69, 15.1], [5.02, 1.46, 16.58], [0.68, 1.13, 16.97], [4.77, 4.89, 17.1], [1.8, 0.74, 17.3], [3.16, 3.81, 17.46], [3.41, 1.82, 17.66], [2.04, 4.2, 17.79], [0.93, 4.53, 18.18], [3.69, 1.58, 19.63], [4.8, 1.91, 20.02], [0.65, 4.3, 20.15], [0.46, 2.3, 20.36], [4.53, 5.41, 20.54], [2.08, 1.24, 20.69], [3.41, 4.99, 20.81], [2.31, 4.6, 21.14], [2.38, 1.4, 22.67], [3.49, 1.13, 23.11], [1.91, 4.83, 23.1], [4.6, 0.8, 23.54], [0.27, 3.79, 23.41], [0.82, 1.9, 23.81], [4.57, 4.02, 23.75], [3.42, 4.15, 24.14], [0.98, 7.58, 7.5], [2.07, 7.97, 7.73], [3.33, 10.26, 8.32], [3.23, 8.4, 7.94], [1.79, 11.42, 8.26], [4.77, 7.3, 8.38], [0.67, 11.08, 8.61], [5.01, 10.82, 9.05], [4.97, 7.56, 10.43], [0.64, 7.28, 10.83], [4.77, 11.12, 11.03], [1.76, 6.94, 11.18], [3.15, 9.99, 11.28], [3.39, 7.99, 11.52], [2.05, 10.37, 11.64], [0.94, 10.69, 12.04], [3.65, 7.76, 13.51], [4.77, 8.1, 13.89], [0.68, 10.48, 14.03], [0.43, 8.48, 14.23], [4.52, 11.55, 14.38], [2.04, 7.4, 14.59], [3.41, 11.17, 14.72], [2.29, 10.83, 15.1], [2.29, 7.61, 16.58], [3.41, 7.27, 16.97], [2.04, 11.04, 17.1], [4.52, 6.89, 17.3], [0.43, 9.96, 17.46], [0.68, 7.96, 17.66], [4.77, 10.35, 17.79], [3.65, 10.68, 18.18], [0.86, 7.8, 19.7], [1.99, 8.12, 20.07], [3.43, 10.47, 20.19], [3.11, 8.49, 20.38], [1.81, 11.54, 20.48], [4.7, 7.41, 20.79], [0.71, 11.17, 20.85], [5.05, 10.85, 21.27], [4.84, 7.57, 22.88], [0.54, 7.19, 23.09], [4.84, 11.08, 23.27], [1.69, 6.8, 23.19], [3.16, 10.06, 23.4], [3.21, 7.94, 23.91], [2.12, 10.43, 23.87], [1.02, 10.7, 24.41], [1.98, 0.14, 42.23], [1.63, 4.3, 42.9], [2.3, 10.68, 42.84], [3.33, 3.61, 42.49], [0.63, 9.68, 42.44], [4.97, 2.43, 42.18], [4.39, 8.63, 42.21], [5.05, 0.69, 41.77], [4.31, 6.89, 41.68], [4.27, 5.06, 41.43], [5.14, 11.16, 41.43], [0.65, 3.94, 41.26], [3.35, 10.05, 41.18], [2.48, 3.01, 40.7], [1.5, 9.14, 40.72], [2.51, 1.25, 40.2], [1.5, 7.33, 40.27], [1.53, 5.53, 39.92], [2.44, 11.71, 39.89], [3.37, 4.58, 39.56], [0.61, 10.71, 39.53], [5.16, 3.53, 39.22], [4.25, 9.69, 39.24], [5.14, 1.75, 38.77], [4.26, 7.88, 38.8], [4.26, 6.08, 38.37], [5.17, 12.22, 38.38], [0.63, 5.03, 38.1], [3.35, 11.19, 38.06], [2.45, 4.05, 37.76], [1.53, 10.2, 37.76], [2.45, 2.24, 37.29], [1.53, 8.39, 37.29], [1.53, 6.57, 36.84], [2.45, 0.42, 36.84], [3.35, 5.54, 36.54], [0.63, 11.69, 36.53], [5.17, 4.51, 36.23], [4.26, 10.66, 36.23], [5.17, 2.69, 35.77], [4.26, 8.84, 35.77], [4.26, 7.02, 35.31], [5.17, 0.88, 35.31], [0.63, 5.99, 35.01], [3.35, 12.14, 35.01], [2.45, 4.96, 34.71], [1.53, 11.11, 34.71], [2.45, 3.15, 34.24], [1.53, 9.29, 34.24], [1.53, 7.48, 33.78], [2.45, 1.33, 33.78], [3.35, 6.45, 33.48], [0.63, 0.3, 33.48], [5.17, 5.42, 33.18], [4.26, 11.56, 33.18], [5.17, 3.6, 32.71], [4.26, 9.75, 32.72], [4.26, 7.93, 32.26], [5.17, 1.79, 32.26], [0.63, 6.9, 31.96], [3.35, 0.75, 31.96], [2.45, 5.87, 31.65], [1.53, 12.02, 31.65], [2.45, 4.06, 31.19], [1.53, 10.2, 31.19], [1.53, 8.41, 30.77], [2.44, 2.26, 30.77], [3.36, 7.41, 30.42], [0.62, 1.25, 30.44], [5.18, 6.4, 30.11], [4.25, 0.25, 30.1], [5.16, 4.59, 29.71], [4.27, 10.73, 29.72], [4.28, 8.93, 29.29], [5.16, 2.78, 29.31], [0.63, 7.91, 28.94], [3.35, 1.78, 28.95], [2.46, 6.96, 28.58], [1.53, 0.81, 28.58], [2.44, 5.16, 28.24], [1.54, 11.33, 28.14], [1.55, 9.51, 27.83], [2.43, 3.37, 27.79], [3.39, 8.53, 27.34], [0.59, 2.4, 27.4], [5.21, 7.51, 27.02], [4.23, 1.37, 27.04], [5.15, 5.67, 26.85], [4.3, 11.84, 26.75], [4.39, 10.08, 26.43], [5.05, 3.9, 26.52], [0.67, 9.11, 26.07], [3.34, 2.96, 26.05], [2.4, 8.18, 25.6], [1.6, 1.8, 25.63], [1.35, 12.21, 25.62]], "largest_force_eV_per_A": 0.014}, "notes_on_the_results": {"known_limit": "An outer plane is only partly filled on CuScO₂(11-22) (which keeps Cu of a plane of Cu₂). Such a face's bare levels may be far from a real surface's, and so may the line-up where the crystals hardly bond. The comparison with measurements didn't count these among its partly filled polar planes. Where a line on other endings gives only their values, their warnings weren't printed. Such an ending may have a field, charge in its bands, next to no gap or rearranged atoms, as about half of those in a test of junctions did. Our DFT code often warns that a k-mesh, which is shifted off Γ, lacks the crystal's symmetry. For 107 bulk crystals with that warning, the HSE06 gaps were within 0.1 eV of VASP's. Its effect on the slabs is untested."}, "run_times": ["structure search with the learned potential PET-MAD and D3 (192 atoms): 955 s on 16 vCPUs (AMD EPYC).", "r²SCAN+rVV10 potentials and edges of a bulk crystal in our DFT code, 2 runs (8 to 16 atoms): 4 to 10 s each on 16 vCPUs (AMD EPYC).", "HSE06 band edges of a bulk crystal in our DFT code, 2 runs (8 to 16 atoms): 6 to 15 s each on 16 vCPUs (AMD EPYC).", "r²SCAN+rVV10 relaxation of a slab in our DFT code, 7 runs (96 to 192 atoms): 73 to 1,533 s each on 16 vCPUs (AMD EPYC, Intel Xeon).", "r²SCAN+rVV10 single point of a slab in our DFT code, 7 runs (96 to 192 atoms): 27 to 905 s each on 16 vCPUs (AMD EPYC, Intel Xeon)."]}